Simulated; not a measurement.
{"formula": "CuCrSe4", "space_group": "P2_1/c", "property": "Bader charges", "method": {"name": "r²SCAN, with Bader's analysis of the density", "program": "our DFT code", "known_error": "In our tests on over 100 crystals, our DFT code's and VASP's mean charges of an element differed by 0.01 e in the median, and by about 0.3 e at most, in perchlorates, where our DFT code's match a calculation with all the electrons."}, "notes": ["Sites are numbered by element in the order of the structure's list, and are given only where an element's atoms differ by 0.05 e or more.", "A Bader charge is not an oxidation state: in a salt it's usually smaller, and in an alloy it also counts how the atoms share the space.", "Our own script averages the atoms' charges, and gives any maximum of the density on a bond between two like atoms of a non-metal or metalloid to those atoms.", "Electrons between the atoms, as in an electride, count as an atom's unless the density has a maximum there.", "The remaining notes are on the crystal's structure and ground state.", "Without a U, r²SCAN can turn an insulating sulfide or selenide with moments into a metal, as r²SCAN did GaV₄S₈ in our tests, though most such metals had no gap in HSE06 either.", "r²SCAN can give a metal moments that are too large, or that the real one lacks, and can choose the wrong order."], "structure": {"cell": {"a": 6.174, "b": 6.133, "c": 6.12, "beta": 90.38}, "sites": [["Cu", "2a", 0, 0, 0], ["Cr", "2d", 0.5, 0, 0.5], ["Se", "4e", 0.1159, 0.107, 0.3867], ["Se", "4e", 0.3894, 0.6196, 0.3824]], "relaxed_in": "r²SCAN", "starting_structure": "a guess, made by putting other elements into another crystal's structure, and relaxing or resizing it with learned potentials"}, "values": {"mean_charges_e": {"Cu": 0.52, "Cr": 1.2, "Se": -0.43}, "charges_of_unlike_sites_e": {"Se1": -0.39, "Se2": -0.47}, "mean_basin_volumes_Å3": {"Cu": 12.4, "Cr": 11.0, "Se": 23.1}}, "ground_state": {"method": "r²SCAN", "program": "our DFT code", "energy_above_hull_meV_per_atom": 58, "magnetic_order": "antiferromagnetic"}, "run_times": {"this_property": ["Our DFT code, r²SCAN single point with Bader charges (24 atoms, 192 k-points, spin-polarised): 65 s on 16 vCPUs (AMD EPYC)."]}}